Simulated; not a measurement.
{"material": "P-4m2 Si₃Ge(110) [diamond structure (100)] on Fm-3m Li₂Te(111)", "family": "junctions of semiconductors and insulators", "design": {"substrate": "Li2Te", "film": "Si3Ge", "fit": 1}, "method": "One abrupt interface between two stoichiometric slabs in vacuum, at 0 K, with the film strained to the substrate. Indices are on the axes of each space group's standard setting. Each crystal was relaxed beforehand in r²SCAN+rVV10 in VASP. The learned potential PET-MAD ranked its faces and endings, and with D3 chose the arrangement, and but for magnetic metals and some other magnets set the film's thinning and inner displacements and each slab's far face, which DFT holds as they are. r²SCAN+rVV10 in our DFT code (PAW, 480 eV, dipole correction) relaxed up to 6 Å on each side of the interface, and the same atoms of each slab alone, for up to three pairs of endings. The values are those of the pair with the highest work of separation less the cost of its two cuts, which is the potential's less what the bare slabs gain in DFT. Band edges are those of the unstrained bulk crystals in HSE06, plus any spin–orbit shift from r²SCAN in VASP, lined up by the atoms' potentials in each slab's middle, and followed to the interface along any field there.", "check_against_measurements": {"summary": "The valence offsets were compared with published measurements on 103 pairs, whatever face was measured, and the conduction offsets on 40, many of them derived from measured gaps. They were 0.91 and 0.93 eV off (root mean square). Half of the valence offsets were within 0.38 eV, but 19 missed by over 1 eV, and the worst by 3.9 eV. Sorted afterwards, those with a face that is said to be made neutral by a partly filled plane, or with a warning of a field, did no better than predicting no change, and those with a gap of over 6 eV were about 1.2 eV off. The work and the dipole are unchecked. About a fifth of the library was added after this comparison: most of its magnets, ordered alloys and semimetals, every crystal of over 24 atoms, and those with Pr, Nd or a noble gas.", "properties": {"valence offset": {"bar": "missed, with a mean error in a change of 0.92 eV, against a bar of 0.35 and 1.76 for predicting no change", "least_change_taken_as_resolved": "0.95 eV"}, "conduction offset": {"bar": "missed, with a mean error in a change of 0.70 eV, against a bar of 0.35 and 1.42 for predicting no change", "least_change_taken_as_resolved": "0.95 eV"}}}, "known_limit": "Our DFT code often warns that a k-mesh, which is shifted off Γ, lacks the crystal's symmetry. For 107 bulk crystals with that warning, the HSE06 gaps were within 0.1 eV of VASP's. Its effect on the slabs is untested.", "warnings": ["Under this face, Si₃Ge's ordered cell has planes with unlike shares of Si and Ge, where a random alloy's are alike. So its bare levels and the values belong to this ordering and ending, and needn't be the alloy's.", "Si₃Ge is a small ordered cell, which stands for a crystal whose mixed atoms are usually disordered. Its gap and band edges may differ from a random one's by a few tenths of an eV.", "Nothing tests how far the two crystals would react in time, or whether this interface could be grown. Other faces, endings or oxygen contents can give very different values."], "caution": "Some of these results are doubtful; see the notes after them.", "substrate": {"formula": "Li2Te", "space_group": "Fm-3m", "lattice_lengths_A": [6.484, 6.484, 6.484], "face": "(111)", "cells_in_the_ending": 1, "outer_planes_before_relaxing": "Li, Te at 0.9 Å, Li at 1.9 Å", "on_the_relaxed_bare_face": "each element's outermost atom lies at a depth of 0.0 Å for Li and 0.7 Å for Te", "hse06_gap_eV": 2.92, "r2scan_rvv10_gap_without_spin_orbit_coupling_eV": 2.86, "spin_orbit_coupling_included": true, "bare_ionisation_energy_eV": 4.6, "bare_electron_affinity_eV": 1.68}, "film": {"formula": "Si3Ge", "space_group": "P-4m2", "lattice_lengths_A": [3.868, 3.868, 5.496], "face": "(110)", "cells_in_the_ending": 1, "outer_planes_before_relaxing": "Si, SiGe at 1.4 Å, Si₂ at 2.7 Å (the cut goes through a plane of Si₂, and leaves it partly filled, with Si)", "on_the_relaxed_bare_face": "each element's outermost atom lies at a depth of 0.0 Å for Si and 1.0 Å for Ge", "note": "The lattice lengths are the unstrained crystal's, and the bare levels the strained film's.", "hse06_gap_eV": 0.82, "r2scan_rvv10_gap_without_spin_orbit_coupling_eV": 0.47, "spin_orbit_coupling_included": true, "bare_ionisation_energy_eV": 5.03, "bare_electron_affinity_eV": 4.2}, "fit": "3 cells of Si₃Ge(110) on 5 of Li₂Te(111), with [1-1-1] along [1-21], in 91.0 Å² and 195 atoms; the film is strained by +2.4% and −1.5% in the plane and −0.4% along its normal", "values": {"valence_offset_eV": 1.31, "conduction_offset_eV": -0.79, "work_of_separation_J_per_m2": 0.35, "shortest_distance_across_A": 2.47, "interface_dipole_eV": 1.73, "alignment": "straddling (type I), with the lower conduction edge in Si₃Ge and the higher valence edge in Si₃Ge"}, "standard_errors": {}, "definitions": {"valence_offset_eV": "The film's valence edge less the substrate's.", "conduction_offset_eV": "The film's conduction edge less the substrate's.", "work_of_separation_J_per_m2": "The energy to part the interface into two relaxed slabs, with the film still strained.", "shortest_distance_across_A": "The shortest distance between an atom of the substrate and one of the film.", "interface_dipole_eV": "How far joining raises the film's levels against the substrate's, from where a common vacuum level puts them."}, "search": ["the learned potential PET-MAD, with D3's dispersion, relaxed 32 placings, and has a work of separation of 0.51 J/m² for this one", "Li₂Te ends, before relaxing and in one cell of its face, in Li, Te at 0.9 Å, Li at 1.9 Å", "Si₃Ge ends, before relaxing and in one cell of its face, in Si, SiGe at 1.4 Å, Si₂ at 2.7 Å (the cut goes through a plane of Si₂, and leaves it partly filled, with Si)", "Si₃Ge's indices are on its ordered cell's axes, and its (110) is the (100) face of its parent diamond structure", "the far face of Si₃Ge, away from the interface, is capped with hydrogen, which the count of atoms includes"], "other_endings": [], "bonding": "shortest distance across 2.47 Å (Si–Li, the film's atom first); contacts within 1.17 times their covalent radii and 0.7 Å of both atoms' shortest: Si–Li 5.5 per nm² at 2.47–2.72 Å, Ge–Li 3.3 per nm² at 2.57–2.67 Å, Si–Te 3.3 per nm² at 2.57–2.61 Å", "structure": {"cell_A": [[0.0, 7.941, 0.0], [-11.462, -3.971, 0.0], [0.0, 0.0, 57.6]], "symbols": "Li Te Li Li Te Li Li Te Li Li Te Li Li Te Li Li Te Li Li Te Li Li Te Li Li Te Li Li Te Li Li Te Li Li Te Li Li Te Li Li Te Li Li Te Li Li Te Li Li Te Li Li Te Li Li Te Li Li Te Li Li Te Li Li Te Li Li Te Li Li Te Li Li Te Li Si Ge Si Si Si Ge Si Si Si Ge Si Si Si Ge Si Si Si Ge Si Si Si Ge Si Si Si Ge Si Si Si Ge Si Si Si Ge Si Si H H H H Si Ge Si Si Si Ge Si Si Si Ge Si Si Si Ge Si Si Si Ge Si Si Si Ge Si Si Si Ge Si Si Si Ge Si Si Si Ge Si Si H H H H Si Ge Si Si Si Ge Si Si Si Ge Si Si Si Ge Si Si Si Ge Si Si Si Ge Si Si Si Ge Si Si Si Ge Si Si Si Ge Si Si H H H H", "substrate_atoms": 75, "positions_from_the_learned_potential_A": [[-6.87, 1.33, 7.23], [-9.16, 2.65, 7.9], [-11.45, -3.97, 8.87], [-9.17, 2.65, 10.71], [-11.46, 3.97, 11.65], [-6.88, 1.32, 12.59], [-11.46, 3.97, 14.46], [-6.88, 1.32, 15.4], [-9.17, 2.65, 16.33], [-6.88, 1.32, 18.2], [-9.21, 2.62, 19.1], [-0.02, 7.91, 19.99], [-9.11, 2.58, 21.9], [-9.06, 0.03, 23.04], [-6.08, 2.17, 24.18], [-2.29, 1.33, 7.23], [-4.58, 2.65, 7.9], [-6.87, 3.98, 8.87], [-4.59, 2.65, 10.71], [-6.88, 3.97, 11.65], [-2.29, 1.32, 12.59], [-6.88, 3.97, 14.46], [-2.29, 1.32, 15.4], [-4.58, 2.65, 16.33], [-2.29, 1.32, 18.2], [-4.56, 2.64, 19.09], [-6.89, 3.99, 19.84], [-4.62, 2.73, 21.89], [-4.64, 0.1, 22.98], [-2.4, 1.37, 24.24], [-4.58, 5.3, 7.23], [-6.87, -1.32, 7.9], [-9.16, 0.0, 8.87], [-6.88, -1.32, 10.71], [-9.17, -0.0, 11.65], [-4.58, 5.29, 12.59], [-9.17, -0.0, 14.46], [-4.58, 5.29, 15.4], [-6.88, -1.32, 16.33], [-4.58, 5.29, 18.2], [-6.87, -1.27, 19.07], [-9.11, 0.0, 20.01], [-6.85, -1.22, 21.83], [-6.97, 4.09, 22.44], [-5.77, 5.79, 24.33], [-9.16, -2.64, 7.23], [-11.46, -1.32, 7.9], [-2.29, 3.98, 8.87], [-0.0, 2.65, 10.71], [-2.29, 3.97, 11.65], [-9.17, -2.65, 12.59], [-2.29, 3.97, 14.46], [-9.17, -2.65, 15.4], [-11.46, -1.32, 16.33], [-9.17, -2.65, 18.2], [-11.44, -1.32, 19.21], [-2.32, 3.96, 20.01], [-11.22, -1.54, 22.05], [-11.45, 3.84, 22.88], [-8.64, 4.08, 24.5], [-11.46, 1.33, 7.23], [-2.29, 6.62, 7.9], [-4.58, 0.0, 8.87], [-2.29, 6.62, 10.71], [-4.58, -0.0, 11.65], [-0.0, 5.29, 12.59], [-4.58, -0.0, 14.46], [-11.46, 1.32, 15.4], [-2.29, 6.62, 16.33], [-11.46, 1.32, 18.2], [-2.31, 6.62, 19.19], [-4.58, 0.04, 20.16], [-2.43, 6.6, 22.12], [-2.12, 3.88, 22.83], [-11.4, 0.16, 24.43], [-5.69, 2.0, 49.49], [-3.76, 5.99, 48.12], [-3.9, 2.02, 48.05], [-3.81, 0.04, 46.78], [-3.88, 4.01, 46.77], [-5.76, 0.03, 45.39], [-1.94, 0.04, 45.37], [-5.73, 2.04, 44.05], [-1.97, 2.0, 44.04], [-3.85, 5.99, 42.66], [-3.85, 2.02, 42.65], [-3.82, 0.04, 41.32], [-3.88, 3.99, 41.32], [-5.76, 0.03, 39.94], [-1.94, 0.03, 39.92], [-5.73, 2.03, 38.6], [-1.97, 2.0, 38.6], [-3.85, 5.99, 37.22], [-3.85, 2.02, 37.2], [-3.82, 0.04, 35.87], [-3.88, 3.99, 35.87], [-5.76, 0.03, 34.49], [-1.94, 0.03, 34.48], [-5.73, 2.03, 33.15], [-1.97, 2.0, 33.15], [-3.85, 5.99, 31.77], [-3.85, 2.02, 31.75], [-3.84, 0.05, 30.4], [-3.89, 3.98, 30.42], [-5.73, 0.02, 28.93], [-1.97, 0.03, 28.99], [-5.83, 2.09, 27.64], [-1.85, 2.04, 27.72], [-3.8, 5.26, 26.49], [-3.79, 2.68, 26.6], [-4.02, 3.84, 24.58], [-5.69, 0.78, 50.35], [-5.69, 3.2, 50.37], [-4.91, 6.02, 49.11], [-2.73, 2.06, 48.96], [-1.87, 5.97, 49.49], [-11.4, -1.95, 48.12], [-0.07, 5.99, 48.05], [-11.46, 0.04, 46.78], [-0.06, 0.04, 46.77], [-1.94, 4.0, 45.39], [-9.58, 0.04, 45.37], [-1.91, 6.01, 44.05], [-9.61, 2.0, 44.04], [-0.03, 2.01, 42.66], [-0.03, 5.99, 42.65], [-0.0, 4.01, 41.32], [-0.06, 0.02, 41.32], [-1.94, 4.0, 39.94], [-9.58, 0.03, 39.92], [-1.91, 6.0, 38.6], [-9.61, 2.0, 38.6], [-0.03, 2.01, 37.22], [-0.03, 5.99, 37.2], [-0.0, 4.01, 35.87], [-0.06, 0.02, 35.87], [-1.94, 4.0, 34.49], [-9.58, 0.03, 34.48], [-1.91, 6.0, 33.15], [-9.61, 2.0, 33.15], [-0.03, 2.01, 31.77], [-0.03, 5.99, 31.75], [-11.41, 0.05, 30.47], [-0.07, 0.01, 30.4], [-1.88, 4.0, 29.12], [-9.55, 0.03, 29.04], [-1.85, 5.96, 27.71], [-9.6, 1.98, 27.7], [-0.04, 2.25, 26.15], [-0.01, 5.8, 26.29], [-0.02, 7.93, 25.43], [-1.87, 4.75, 50.35], [-1.87, 7.17, 50.37], [-1.09, 2.05, 49.11], [-10.37, 2.06, 48.96], [-9.51, -1.97, 49.49], [-7.58, 2.02, 48.12], [-7.72, -1.95, 48.05], [-7.63, 4.01, 46.78], [-7.7, 0.04, 46.77], [-9.58, 4.0, 45.39], [-5.76, 4.01, 45.37], [-9.55, -1.93, 44.05], [-5.79, -1.97, 44.04], [-7.67, 2.01, 42.66], [-7.67, -1.95, 42.65], [-7.64, 4.01, 41.32], [-7.7, 0.02, 41.32], [-9.58, 4.0, 39.94], [-5.76, 4.0, 39.92], [-9.56, -1.94, 38.6], [-5.79, -1.97, 38.6], [-7.67, 2.01, 37.22], [-7.67, -1.95, 37.2], [-7.64, 4.01, 35.87], [-7.7, 0.02, 35.87], [-9.58, 4.0, 34.49], [-5.76, 4.0, 34.48], [-9.56, -1.94, 33.15], [-5.79, -1.97, 33.15], [-7.67, 2.01, 31.77], [-7.67, -1.95, 31.75], [-7.7, 4.03, 30.45], [-7.65, 0.0, 30.39], [-9.6, 4.02, 29.01], [-5.83, 3.99, 29.07], [-9.6, -1.9, 27.66], [-5.85, 5.88, 27.64], [-7.75, 2.24, 26.17], [-7.74, -2.13, 26.22], [-7.83, 0.0, 25.29], [-9.51, -3.19, 50.35], [-9.51, -0.77, 50.37], [-8.74, 2.05, 49.11], [-6.55, -1.91, 48.96]], "relaxed_positions_A": [[-6.87, 1.33, 7.23], [-9.16, 2.65, 7.9], [-11.45, -3.97, 8.87], [-9.17, 2.65, 10.71], [-11.46, 3.97, 11.65], [-6.88, 1.32, 12.59], [-11.46, 3.97, 14.46], [-6.88, 1.32, 15.4], [-9.17, 2.65, 16.33], [-6.88, 1.32, 18.2], [-9.21, 2.61, 19.11], [-0.01, 7.9, 20.03], [-9.11, 2.55, 21.93], [-9.07, 0.02, 23.09], [-6.14, 2.16, 24.13], [-2.29, 1.33, 7.23], [-4.58, 2.65, 7.9], [-6.87, 3.98, 8.87], [-4.59, 2.65, 10.71], [-6.88, 3.97, 11.65], [-2.29, 1.32, 12.59], [-6.88, 3.97, 14.46], [-2.29, 1.32, 15.4], [-4.58, 2.65, 16.33], [-2.29, 1.32, 18.2], [-4.57, 2.64, 19.07], [-6.9, 3.99, 19.82], [-4.64, 2.71, 21.86], [-4.65, 0.08, 22.98], [-2.47, 1.39, 24.26], [-4.58, 5.3, 7.23], [-6.87, -1.32, 7.9], [-9.16, 0.0, 8.87], [-6.88, -1.32, 10.71], [-9.17, 0.0, 11.65], [-4.58, 5.29, 12.59], [-9.17, 0.0, 14.46], [-4.58, 5.29, 15.4], [-6.88, -1.32, 16.33], [-4.58, 5.29, 18.2], [-6.87, -1.27, 19.07], [-9.13, -0.01, 20.0], [-6.86, -1.22, 21.85], [-6.98, 4.09, 22.42], [-5.77, 5.76, 24.34], [-9.16, -2.64, 7.23], [-11.46, -1.32, 7.9], [-2.29, 3.98, 8.87], [-0.0, 2.65, 10.71], [-2.29, 3.97, 11.65], [-9.17, -2.65, 12.59], [-2.29, 3.97, 14.46], [-9.17, -2.65, 15.4], [-11.46, -1.32, 16.33], [-9.17, -2.65, 18.2], [-11.44, -1.33, 19.23], [-2.33, 3.96, 20.01], [-11.24, -1.53, 22.08], [-11.42, 3.85, 22.97], [-8.62, 4.16, 24.5], [-11.46, 1.33, 7.23], [-2.29, 6.62, 7.9], [-4.58, 0.0, 8.87], [-2.29, 6.62, 10.71], [-4.58, 0.0, 11.65], [0.0, 5.29, 12.59], [-4.58, 0.0, 14.46], [-11.46, 1.32, 15.4], [-2.29, 6.62, 16.33], [-11.46, 1.32, 18.2], [-2.3, 6.62, 19.2], [-4.58, 0.03, 20.17], [-2.43, 6.58, 22.15], [-2.18, 3.87, 22.81], [-11.47, 0.2, 24.41], [-5.66, 1.99, 49.54], [-3.72, 5.99, 48.17], [-3.86, 2.02, 48.11], [-3.78, 0.03, 46.83], [-3.85, 4.0, 46.83], [-5.72, 0.02, 45.44], [-1.9, 0.04, 45.42], [-5.7, 2.03, 44.1], [-1.94, 2.0, 44.09], [-3.82, 5.98, 42.72], [-3.82, 2.01, 42.7], [-3.79, 0.04, 41.37], [-3.85, 3.99, 41.37], [-5.73, 0.03, 39.99], [-1.91, 0.03, 39.98], [-5.7, 2.03, 38.65], [-1.94, 2.0, 38.65], [-3.82, 5.98, 37.27], [-3.82, 2.01, 37.25], [-3.79, 0.04, 35.92], [-3.85, 3.99, 35.92], [-5.73, 0.03, 34.54], [-1.91, 0.03, 34.53], [-5.7, 2.03, 33.2], [-1.94, 2.0, 33.2], [-3.82, 5.98, 31.82], [-3.82, 2.01, 31.8], [-3.81, 0.05, 30.45], [-3.85, 3.98, 30.46], [-5.7, 0.02, 28.99], [-1.95, 0.02, 29.04], [-5.8, 2.08, 27.69], [-1.82, 2.04, 27.78], [-3.78, 5.25, 26.53], [-3.77, 2.68, 26.65], [-4.04, 3.82, 24.63], [-5.66, 0.78, 50.41], [-5.66, 3.2, 50.42], [-4.88, 6.02, 49.16], [-2.69, 2.06, 49.02], [-1.83, 5.96, 49.54], [-11.36, -1.96, 48.17], [-0.04, 5.99, 48.11], [-11.42, 0.03, 46.83], [-0.03, 0.03, 46.83], [-1.9, 3.99, 45.44], [-9.55, 0.04, 45.42], [-1.88, 6.0, 44.1], [-9.58, 2.0, 44.09], [0.0, 2.01, 42.72], [0.0, 5.98, 42.7], [0.03, 4.01, 41.37], [-0.03, 0.02, 41.37], [-1.91, 4.0, 39.99], [-9.55, 0.03, 39.98], [-1.88, 6.0, 38.65], [-9.58, 2.0, 38.65], [0.0, 2.01, 37.27], [0.0, 5.98, 37.25], [0.03, 4.01, 35.92], [-0.03, 0.02, 35.92], [-1.91, 4.0, 34.54], [-9.55, 0.03, 34.53], [-1.88, 6.0, 33.2], [-9.58, 2.0, 33.2], [0.0, 2.01, 31.82], [0.0, 5.98, 31.8], [-11.38, 0.05, 30.53], [-0.04, 0.01, 30.44], [-1.84, 4.0, 29.17], [-9.53, 0.01, 29.07], [-1.84, 5.95, 27.75], [-9.59, 1.97, 27.73], [-0.05, 2.27, 26.15], [0.01, 5.73, 26.32], [0.02, 7.9, 25.54], [-1.83, 4.75, 50.41], [-1.84, 7.17, 50.42], [-1.06, 2.05, 49.16], [-10.33, 2.06, 49.02], [-9.48, -1.98, 49.54], [-7.54, 2.02, 48.17], [-7.68, -1.95, 48.11], [-7.6, 4.0, 46.83], [-7.67, 0.03, 46.83], [-9.54, 3.99, 45.44], [-5.73, 4.01, 45.42], [-9.52, -1.94, 44.1], [-5.76, -1.97, 44.09], [-7.64, 2.01, 42.72], [-7.64, -1.96, 42.7], [-7.61, 4.01, 41.37], [-7.67, 0.02, 41.37], [-9.55, 4.0, 39.99], [-5.73, 4.0, 39.98], [-9.52, -1.95, 38.65], [-5.76, -1.97, 38.65], [-7.64, 2.01, 37.27], [-7.64, -1.96, 37.25], [-7.61, 4.01, 35.92], [-7.67, 0.02, 35.92], [-9.55, 4.0, 34.54], [-5.73, 4.0, 34.53], [-9.52, -1.95, 33.2], [-5.76, -1.97, 33.2], [-7.64, 2.01, 31.82], [-7.64, -1.96, 31.8], [-7.66, 4.02, 30.49], [-7.62, 0.0, 30.44], [-9.56, 4.01, 29.04], [-5.79, 3.99, 29.11], [-9.6, -1.92, 27.67], [-5.81, 5.9, 27.69], [-7.72, 2.3, 26.19], [-7.7, -2.13, 26.25], [-7.95, 0.03, 25.43], [-9.48, -3.19, 50.41], [-9.48, -0.77, 50.42], [-8.7, 2.05, 49.16], [-6.51, -1.91, 49.02]], "largest_force_eV_per_A": 0.04}, "notes_on_the_results": {"warnings": ["Alone, the slab of Si₃Ge has states deep in its gap, as a face that isn't fully reconstructed does. Its bare levels, the dipole and the work may therefore be far from a real surface's, and so may the line-up where the crystals hardly bond.", "The joined cell has next to no gap in r²SCAN, so the offsets depend on how the states there are filled.", "The joined cell has rearranged, moving an atom of Li in Li₂Te by 1.4 Å, and another search could end elsewhere.", "Alone, the slab of Si₃Ge has rearranged, moving an atom of Si by 2.2 Å. Its bare levels are that slab's, and the work is measured against it."]}, "run_times": ["structure search with the learned potential PET-MAD and D3 (195 atoms): 542 s on 16 vCPUs (AMD EPYC).", "r²SCAN+rVV10 potentials and edges of a bulk crystal in our DFT code, 2 runs (3 to 4 atoms): 4 to 5 s each on 16 vCPUs (AMD EPYC).", "HSE06 band edges of a bulk crystal in our DFT code, 2 runs (3 to 4 atoms): 6 to 7 s each on 16 vCPUs (AMD EPYC, Intel Xeon).", "r²SCAN+rVV10 relaxation of a slab in our DFT code, 3 runs (75 to 195 atoms): 30 to 523 s each on 16 vCPUs (Intel Xeon).", "r²SCAN+rVV10 single point of a slab in our DFT code, 3 runs (75 to 195 atoms): 43 to 224 s each on 16 vCPUs (Intel Xeon)."]}